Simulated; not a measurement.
{"subject": "Segregation of W to the Σ11 (113)[1-10] symmetric tilt boundary of Mo (bcc)", "series": ["Guests at the Σ11 (113)[1-10] symmetric tilt boundary of Mo (bcc), in which the guest changes", "W at the grain boundaries of Mo (bcc), in which the boundary changes", "W at the Σ11 (113)[1-10] symmetric tilt boundary of bcc metals, in which the host changes"], "method": "Plane-wave PAW r²SCAN, at a cutoff of 450 eV, with no spin–orbit coupling, zero-point energy or entropy. The periodic cell has 168 sites and one guest for every 0.99 nm² of the boundary, 10.0 Å from its images. Its size is fixed, and its second boundary, whose atoms are held, is 13.6 Å away. The learned potential PET-MAD proposed forms at the boundary from 31 starts. r²SCAN relaxed 15 of those forms, mostly the likeliest to be lowest. The perfect crystal, in a cell of 128 sites, was searched likewise. The starts had the guest both on sites and in holes, and an atom that it replaces goes to the perfect crystal. A guest beside a vacancy wasn't tried, and a large one may lie lower there. Relaxations ran to 0.015 eV/Å, looser than the program's default, on 4 k-points with a Gaussian smearing of 0.25 eV. Each energy is a single point on 22 k-points, at a smearing of 0.15 eV, with a search for lower electronic states, extrapolated to no smearing. In those the program solves a few k-points and interpolates to the rest, which isn't its default, and the search's trials take a coarser mesh. The other cells' meshes are about as dense. The other methods are such single points on r²SCAN's lowest structures, scaled to their own volume of Mo: PBEsol (330 eV, lengths × 0.9932) and RPBE (330 eV, lengths × 1.008). Neighbours are an element's atoms up to 1.25 times as far as its nearest. A segregation energy is a form's energy less that of the guest's lowest form in the perfect crystal, so a negative one means that the boundary binds it. Whether the guest would dissolve or precipitate isn't tested.", "known_errors": "In our tests on 14 cases in metals, twice the area moved the lowest segregation energy by 0.04 eV on average (6% of the mean size, and at most 0.20 eV), and the change in the work of separation by 0.05 eV on average (5% of the mean size, and at most 0.39 eV). Harder searches on other potentials found a form over 0.05 eV lower, in the bulk or at the boundary, in none of 40 random cases, and on the faces in 1 of 40.", "lab_check": "This sort missed its lab check, of segregation energies in metals. Differences between guests' enthalpies in one metal were off by 0.43 eV, or 139% of their measured size. The median of three of our higher-energy boundaries stood for a polycrystal. Ours is the lowest site's energy at 0 K, while a measurement is made hot, and averages over many sites.", "clean_boundary": {"method": "r²SCAN", "crystal": "bcc", "sigma": 11, "disorientation_deg": 50.48, "energy_J_m2": 2.032, "excess_volume_A": 0.28, "work_of_separation_J_m2": 4.6, "roomiest_hole_radius_A": 2.22, "roomiest_hole_radius_in_the_bulk_A": 1.76, "repeat_in_coincidence_cells": 1, "found_by": "A search of 5,109 trials on interatomic potentials, ranked by the learned PET-MAD, varied the grains' slide, the boundary's number of atoms and its repeat, at the crystal's composition. r²SCAN relaxed the lowest candidates, and this is the lowest of those that ended soundly, or the simplest that ties with it."}, "in_the_perfect_crystal": [{"form": "in place of Mo", "r²SCAN": {"site_without_the_guest": {"neighbours": "14 Mo at a mean 2.91 Å", "Voronoi_volume_A3": 15.6}, "guest_to_neighbours_A": {"Mo": [2.73, 2.73, 2.73, 2.73, 2.73, 2.73, 2.73, 2.73, 3.15, 3.15, 3.15, 3.15, 3.15, 3.15]}, "guest_Voronoi_volume_A3": 15.7, "largest_move_of_the_host_A": 0.0, "guest_Bader_charge_e": -0.18}}], "at_the_boundary": [{"form": "in place of Mo, 3.8 Å from the plane", "such_places_per_nm2": 3.04, "r²SCAN": {"site_without_the_guest": {"neighbours": "14 Mo at a mean 2.90 Å", "Voronoi_volume_A3": 15.6}, "guest_to_neighbours_A": {"Mo": [2.67, 2.71, 2.71, 2.72, 2.72, 2.74, 2.79, 2.83, 3.01, 3.12, 3.16, 3.16, 3.17, 3.17]}, "guest_Voronoi_volume_A3": 15.6, "largest_move_of_the_host_A": 0.02, "guest_Bader_charge_e": -0.14, "segregation_energy_eV": 0.01}}, {"form": "in place of Mo, 3.1 Å from the plane", "such_places_per_nm2": 3.04, "r²SCAN": {"site_without_the_guest": {"neighbours": "14 Mo at a mean 2.93 Å", "Voronoi_volume_A3": 16.0}, "guest_to_neighbours_A": {"Mo": [2.67, 2.72, 2.72, 2.73, 2.76, 2.76, 2.8, 2.95, 3.07, 3.07, 3.16, 3.16, 3.16, 3.2]}, "guest_Voronoi_volume_A3": 16.0, "largest_move_of_the_host_A": 0.05, "guest_Bader_charge_e": -0.15, "segregation_energy_eV": 0.01}}, {"form": "in place of Mo, 0.2 Å from the plane", "such_places_per_nm2": 3.04, "r²SCAN": {"site_without_the_guest": {"neighbours": "14 Mo at a mean 2.97 Å", "Voronoi_volume_A3": 16.7}, "guest_to_neighbours_A": {"Mo": [2.66, 2.75, 2.75, 2.77, 2.77, 2.79, 2.86, 2.87, 3.17, 3.21, 3.25, 3.25, 3.26, 3.27]}, "guest_Voronoi_volume_A3": 16.7, "largest_move_of_the_host_A": 0.02, "guest_Bader_charge_e": -0.21, "segregation_energy_eV": 0.03}}, {"form": "in place of Mo, 2.8 Å from the plane", "such_places_per_nm2": 3.04, "r²SCAN": {"site_without_the_guest": {"neighbours": "14 Mo at a mean 2.90 Å", "Voronoi_volume_A3": 15.5}, "guest_to_neighbours_A": {"Mo": [2.67, 2.67, 2.68, 2.71, 2.72, 2.72, 2.83, 2.87, 2.97, 3.09, 3.18, 3.18, 3.19, 3.19]}, "guest_Voronoi_volume_A3": 15.6, "largest_move_of_the_host_A": 0.02, "guest_Bader_charge_e": -0.14, "segregation_energy_eV": 0.03}}, {"form": "in place of Mo, 2.4 Å from the plane", "such_places_per_nm2": 3.04, "r²SCAN": {"site_without_the_guest": {"neighbours": "14 Mo at a mean 2.91 Å", "Voronoi_volume_A3": 15.5}, "guest_to_neighbours_A": {"Mo": [2.67, 2.68, 2.68, 2.71, 2.71, 2.71, 2.83, 2.86, 2.97, 3.09, 3.18, 3.18, 3.2, 3.2]}, "guest_Voronoi_volume_A3": 15.6, "largest_move_of_the_host_A": 0.03, "guest_Bader_charge_e": -0.13, "segregation_energy_eV": 0.03}}, {"form": "in place of Mo, 2.7 Å from the plane", "such_places_per_nm2": 3.04, "r²SCAN": {"site_without_the_guest": {"neighbours": "14 Mo at a mean 2.96 Å", "Voronoi_volume_A3": 16.7}, "guest_to_neighbours_A": {"Mo": [2.67, 2.73, 2.73, 2.74, 2.78, 2.78, 2.84, 3.03, 3.03, 3.16, 3.16, 3.2, 3.24, 3.28]}, "guest_Voronoi_volume_A3": 16.6, "largest_move_of_the_host_A": 0.05, "guest_Bader_charge_e": -0.13, "segregation_energy_eV": 0.03}}, {"form": "in place of Mo, 0.2 Å from the plane (the tightest site)", "such_places_per_nm2": 3.04, "r²SCAN": {"site_without_the_guest": {"neighbours": "11 Mo at a mean 2.77 Å", "Voronoi_volume_A3": 15.1}, "guest_to_neighbours_A": {"Mo": [2.5, 2.53, 2.69, 2.69, 2.69, 2.69, 2.77, 2.97, 2.97, 2.97, 2.97]}, "guest_Voronoi_volume_A3": 15.1, "largest_move_of_the_host_A": 0.04, "guest_Bader_charge_e": -0.33, "segregation_energy_eV": 0.07}}, {"form": "in place of Mo, 0.4 Å from the plane (the roomiest site)", "such_places_per_nm2": 3.04, "r²SCAN": {"site_without_the_guest": {"neighbours": "10 Mo at a mean 3.01 Å", "Voronoi_volume_A3": 19.8}, "guest_to_neighbours_A": {"Mo": [2.66, 2.9, 2.97, 2.97, 2.97, 2.98, 2.99, 3.16, 3.22, 3.22, 3.33]}, "guest_Voronoi_volume_A3": 19.7, "largest_move_of_the_host_A": 0.02, "guest_Bader_charge_e": 0.07, "segregation_energy_eV": 0.19}}], "lowest_form": {"segregation_energy_eV": {"r²SCAN": 0.01, "PBEsol": 0.01, "RPBE": 0.01}, "agreement": "In r²SCAN, PBEsol and RPBE the value is within 0.05 eV of zero."}, "cohesion": {"method": "The cell is parted at the weakest cut that was found for the clean boundary (others may be as weak) by 13 Å of vacuum, with a dipole correction, and relaxed. The change in the work of separation is the guest's energy on the faces less that in its lowest form at the boundary (Rice and Wang's measure), so a positive one strengthens it and a negative one embrittles it. This is ideal brittle parting, with no plasticity, and it matters only as far as the guest gathers there. r²SCAN relaxed 3 of the potential's forms on the faces. Some places that would also draw an added Mo atom out of the perfect crystal aren't counted for an added guest.", "lab_check": "This sort passed its lab check, of the sign of a guest's effect on cohesion in metals. Most of those measurements are loose, and the size of the change is unchecked.", "with_the_guest_in_its_lowest_form_on_or_just_under_either_face": {"form": "in place of Mo, 2.1 Å beneath the outermost plane of a face", "r²SCAN": {"site_without_the_guest": {"neighbours": "12 Mo at a mean 2.85 Å", "Voronoi_volume_A3": 15.7}, "guest_to_neighbours_A": {"Mo": [2.53, 2.66, 2.66, 2.76, 2.77, 2.77, 2.77, 2.78, 3.11, 3.11, 3.14, 3.14]}, "guest_Voronoi_volume_A3": 15.7, "largest_move_of_the_host_A": 0.03, "guest_Bader_charge_e": -0.07, "change_in_work_function_eV": 0.0, "segregation_energy_eV": -0.01}, "change_in_work_of_separation_eV_per_guest": {"r²SCAN": -0.02, "PBEsol": -0.02, "RPBE": -0.02}, "at_this_coverage": {"r²SCAN": {"J_m2": 0.0, "percent_of_the_clean_work": -0.1}}, "agreement": "In r²SCAN, PBEsol and RPBE the value is within 0.05 eV of zero."}, "with_the_guest_left_where_that_cut_finds_it": "That cut misses the guest, which stays 2.7 Å under a face."}, "structure": {"about": "The lowest form at the boundary, relaxed in r²SCAN, in Å, from the guest outwards. The boundary is normal to z.", "cell": [[6.684, 7.389, 0.0], [-6.684, 7.389, 0.0], [0.0, 0.0, 27.151]], "atoms": "W 0.00 0.00 0.00; Mo 0.00 2.63 -0.45; Mo -2.23 -0.68 1.38; Mo 2.23 -0.68 1.38; Mo 2.23 0.63 -1.42; Mo -2.23 0.63 -1.42; Mo 0.00 -1.39 -2.36; Mo 0.00 -2.75 0.44; Mo 0.00 1.32 2.50; Mo 0.00 -1.42 2.65; Mo 0.00 1.29 -2.84; Mo -2.23 1.96 1.08; Mo 2.23 1.96 1.08; Mo 2.23 -2.04 -0.96; Mo -2.23 -2.04 -0.96; Mo 0.00 3.90 1.79; Mo 2.23 3.30 -1.87; Mo -2.23 3.30 -1.88; Mo 4.46 0.00 0.00; Mo -4.46 0.00 0.00; Mo 2.23 -0.71 -3.81; Mo -2.23 -0.71 -3.81; Mo 0.00 -4.09 -1.87; Mo 2.23 -3.49 1.79; Mo -2.23 -3.49 1.79; Mo 2.23 0.55 3.97; Mo -2.23 0.56 3.97; Mo -2.23 -2.23 3.92; Mo 2.23 -2.23 3.92; Mo 2.23 4.63 0.44; Mo -2.23 4.63 0.44; Mo 2.23 1.96 -4.26; Mo 0.00 3.98 -3.33; Mo -2.23 1.96 -4.26; Mo 4.45 -1.39 -2.36; Mo -4.46 -1.39 -2.36; Mo 0.00 -0.04 -5.24; Mo 2.23 -3.41 -3.32; Mo -2.23 -3.40 -3.32; Mo 2.23 -4.76 -0.45; Mo -2.23 -4.76 -0.45; Mo -4.46 1.32 2.51; Mo 4.46 1.32 2.51; Mo -4.46 -1.42 2.65; Mo 4.46 -1.42 2.65; Mo 0.00 5.35 -0.96; Mo 0.00 -1.48 5.23; Mo 4.46 1.29 -2.84; Mo -4.46 1.29 -2.84; Mo 0.00 -2.75 -4.73; Mo 0.00 -5.42 1.08; Mo 0.00 1.23 5.43; Mo 2.23 3.19 4.18; Mo -2.23 3.19 4.19; Mo 0.00 -4.19 4.18; Mo 0.00 2.60 -5.66; Mo 0.00 5.17 3.92; Mo 0.00 6.71 1.38; Mo 2.23 -2.05 -6.15; Mo -2.23 -2.05 -6.15; Mo 4.45 -0.04 -5.24; Mo -4.46 -0.04 -5.24; Mo 0.00 -5.43 -4.26; Mo 0.00 -6.76 -1.42; Mo -2.23 -0.78 6.52; Mo 2.23 -0.78 6.52; Mo 2.23 4.64 -4.73; Mo -2.23 4.64 -4.73; Mo -4.45 -1.48 5.23; Mo 4.46 -1.48 5.23; Mo 2.22 0.62 -6.72; Mo -2.23 0.62 -6.72; Mo -4.46 1.23 5.43; Mo 4.46 1.23 5.43; Mo 0.00 3.81 6.05; Mo -2.23 -3.58 6.05; Mo 2.23 -3.58 6.05; Mo 2.23 1.86 6.85; Mo -2.23 1.86 6.85; Mo 0.00 -1.33 -7.52; Mo 0.00 6.68 -3.81; Mo 2.22 -4.79 -5.66; Mo -2.23 -4.79 -5.66; Mo 0.00 -6.83 3.97; Mo 0.00 -0.11 7.91; Mo 0.00 -2.85 7.42; Mo 2.22 3.26 -7.06; Mo -2.23 3.26 -7.06; Mo 0.00 5.34 -6.15; Mo 0.00 -4.13 -7.06; Mo 0.00 1.26 -8.14; Mo 0.00 2.53 8.34; Mo 0.00 -5.53 6.85; Mo 4.45 -1.33 -7.52; Mo -4.46 -1.33 -7.52; Mo -2.23 4.53 7.42; Mo 2.23 4.53 7.42; Mo -4.46 -0.11 7.91; Mo 4.46 -0.11 7.91; Mo 0.00 3.97 -8.35; Mo 0.00 6.61 6.52; Mo 2.23 -3.42 -8.35; Mo -2.23 -3.42 -8.35; Mo 4.45 1.26 -8.14; Mo -4.46 1.26 -8.14; Mo 2.23 -2.16 8.84; Mo -2.23 -2.16 8.84; Mo 0.00 -6.77 -6.72; Mo 2.23 0.53 9.32; Mo -2.23 0.53 9.32; Mo 2.23 -0.71 -9.40; Mo -2.23 -0.71 -9.40; Mo 2.23 -4.86 8.34; Mo -2.23 -4.86 8.34; Mo 0.00 -2.67 -9.65; Mo 2.23 1.93 -9.61; Mo -2.23 1.93 -9.61; Mo 0.00 5.23 8.84; Mo 0.00 -1.50 10.25; Mo 2.23 3.19 9.76; Mo -2.23 3.19 9.76; Mo 0.00 -4.19 9.76; Mo 0.00 1.19 10.74; Mo 2.23 4.71 -9.65; Mo -2.23 4.71 -9.65; Mo 0.00 -5.46 -9.61; Mo 0.00 1.17 -11.07; Mo 4.45 -1.50 10.25; Mo -4.46 -1.50 10.25; Mo 0.00 6.68 -9.40; Mo 0.00 -6.86 9.32; Mo 0.00 3.90 -10.93; Mo 2.23 -3.49 -10.93; Mo -2.23 -3.49 -10.93; Mo 4.45 1.19 10.74; Mo -4.46 1.19 10.74; Mo 0.00 3.87 11.21; Mo 0.00 -1.42 -11.78; Mo 2.23 -0.81 11.70; Mo -2.23 -0.81 11.70; Mo 2.23 -3.51 11.21; Mo -2.23 -3.51 11.21; Mo 4.45 1.17 -11.07; Mo -4.46 1.17 -11.07; Mo 2.23 1.85 12.16; Mo -2.23 1.85 12.16; Mo 4.45 -1.42 -11.78; Mo -4.46 -1.42 -11.78; Mo 2.22 0.52 -12.49; Mo -2.23 0.52 -12.49; Mo 2.23 3.16 -12.20; Mo -2.23 3.16 -12.20; Mo 0.00 -4.23 -12.20; Mo 0.00 -2.86 12.61; Mo 0.00 -0.14 13.13; Mo 0.00 -5.54 12.16; Mo 0.00 6.58 11.70; Mo 2.23 -2.15 -13.13; Mo -2.23 -2.15 -13.13; Mo 2.23 4.53 12.61; Mo -2.23 4.53 12.61; Mo 0.00 2.48 13.57; Mo 4.45 -0.14 13.13; Mo -4.46 -0.14 13.13; Mo 0.00 5.24 -13.13; Mo 0.00 -6.87 -12.49; Mo 2.22 -4.91 13.57; Mo -2.23 -4.91 13.57"}, "run_times": ["relaxations with the learned potential PET-MAD, which propose the guest's sites, 3 runs (128 to 168 atoms): 76 to 237 s each on 16 vCPUs (AMD EPYC).", "r²SCAN relaxation, 4 runs (128 to 129 atoms): 177 to 510 s each on 8 vCPUs (AMD EPYC).", "r²SCAN single point, with a search for lower electronic states, in the DFT code, 2 runs (128 to 168 atoms): 340 to 1,569 s each on 16 vCPUs (AMD EPYC).", "r²SCAN single point, with a search for lower electronic states, in the DFT code, 12 runs (128 to 168 atoms): 34 to 101 s each on one H200.", "PBEsol stresses of the perfect crystal, for its lattice, in the DFT code (1 atoms): 5 s on 16 vCPUs (AMD EPYC).", "PBEsol single point, with a search for lower electronic states, in the DFT code, 6 runs (128 to 168 atoms): 21 to 34 s each on one H200.", "RPBE stresses of the perfect crystal, for its lattice, in the DFT code (1 atoms): 4 s on 16 vCPUs (AMD EPYC).", "RPBE single point, with a search for lower electronic states, in the DFT code, 5 runs (128 to 168 atoms): 20 to 37 s each on one H200.", "RPBE single point, with a search for lower electronic states, in the DFT code (128 atoms): 17 s on one H100.", "r²SCAN relaxation, 22 runs (168 atoms): 176 to 823 s each on 16 vCPUs (AMD EPYC, Intel Xeon).", "PBEsol single point, with a search for lower electronic states, in the DFT code (168 atoms): 804 s on 16 vCPUs (Intel Xeon).", "RPBE single point, with a search for lower electronic states, in the DFT code (168 atoms): 875 s on 16 vCPUs (Intel Xeon).", "r²SCAN relaxation (168 atoms): 22 s on one H200."]}